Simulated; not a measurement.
{"series": "Adsorption of the chlorosilanes on Si(100)-(2×1), with one NH₂ and one H on each dimer, and every NH₂ on the same side of the row, beyond DFT", "what_changes": "the number of Cl", "about": "These values are gathered from the members' own records, and the series may have further members that aren't given here. A pair of members is compared in the methods that have both. The methods disagree on it if two put it in opposite orders, each by more than any stated margin, and it's otherwise too close to tell if one is within that margin. Signs are counted likewise. A percentage is null where the mean size is within the margin. Agreement between methods doesn't show that they're right.", "quantities": [{"quantity": "adsorption energy, in eV", "methods_and_checks": ["Plane-wave PAW DFT, with one adsorbate in a periodic slab's cell. A learned potential proposed the poses, r²SCAN+rVV10 relaxed the best, and the other functionals took its lowest structure, which they relaxed again on metals and left as it was elsewhere, so another form may be lower in them. Each value is for the lowest structure found in which the adsorbate stays whole, counted from the clean slab and the free adsorbate, and is negative for binding. A member that reacted in every start, or in effect in its lowest structure, is missing. Reactions weren't searched for and no barrier was calculated, so a member with no remark on a lower product may be only metastable too. Members can also differ in their cell, as each one's coverage shows, and unlike surfaces in their slab's thickness and in how fully they're ended. The methods beyond DFT are single points on r²SCAN+rVV10's structures. The RPA takes the whole slab and PBEsol's orbitals, and rSE adds renormalised single excitations. A CCSD(T)-corrected value is RPA+rSE's on the slab, or failing that r²SCAN+rVV10's, plus CCSD(T)'s difference from it on a capped cluster."], "members": [{"member": "SiH4", "note": "0.8 per nm²; no bond to the surface; in r²SCAN+rVV10 its class is unchecked against measurements; in CCSD(T) its class is unchecked against measurements", "CCSD(T)-corrected": -0.2, "RPA+rSE": -0.2, "RPA": -0.13, "r²SCAN+rVV10": -0.2, "rev-vdW-DF2": -0.19, "RPBE-D3": -0.18, "HSE06-D3": -0.27, "ωB97M-V": -0.25}, {"member": "SiCl4", "note": "0.8 per nm²; Si bonded to the surface's N at 1.99 Å; in r²SCAN+rVV10 its class is unchecked against measurements; in CCSD(T) its class is unchecked against measurements", "CCSD(T)-corrected": -0.39, "RPA+rSE": -0.49, "RPA": -0.26, "r²SCAN+rVV10": -0.41, "rev-vdW-DF2": -0.38, "RPBE-D3": -0.29, "HSE06-D3": -0.56, "ωB97M-V": -0.54}], "agreement": {"margin": 0.05, "all methods": {"on_each_member's_sign": {"agree": 2, "disagree": 0}, "on_each_pair's_order": {"agree": 1, "disagree": 0}}, "RPA+rSE against CCSD(T)-corrected": {"on_each_member's_sign": {"agree": 2, "disagree": 0}, "on_each_pair's_order": {"agree": 1, "disagree": 0}, "mean_difference": -0.05, "mean_absolute_difference_as_percent_of_the_mean_size": 16.9, "mean_absolute_difference_in_changes_between_members_as_percent_of_their_mean_size": 52.6}, "RPA against CCSD(T)-corrected": {"on_each_member's_sign": {"agree": 2, "disagree": 0}, "on_each_pair's_order": {"agree": 1, "disagree": 0}, "mean_difference": 0.1, "mean_absolute_difference_as_percent_of_the_mean_size": 33.9, "mean_absolute_difference_in_changes_between_members_as_percent_of_their_mean_size": 31.6}, "r²SCAN+rVV10 against CCSD(T)-corrected": {"on_each_member's_sign": {"agree": 2, "disagree": 0}, "on_each_pair's_order": {"agree": 1, "disagree": 0}, "mean_difference": -0.01, "mean_absolute_difference_as_percent_of_the_mean_size": 3.4, "mean_absolute_difference_in_changes_between_members_as_percent_of_their_mean_size": 10.5}, "rev-vdW-DF2 against CCSD(T)-corrected": {"on_each_member's_sign": {"agree": 2, "disagree": 0}, "on_each_pair's_order": {"agree": 1, "disagree": 0}, "mean_difference": 0.01, "mean_absolute_difference_as_percent_of_the_mean_size": 3.4, "mean_absolute_difference_in_changes_between_members_as_percent_of_their_mean_size": 0.0}, "RPBE-D3 against CCSD(T)-corrected": {"on_each_member's_sign": {"agree": 2, "disagree": 0}, "on_each_pair's_order": {"agree": 1, "disagree": 0}, "mean_difference": 0.06, "mean_absolute_difference_as_percent_of_the_mean_size": 20.3, "mean_absolute_difference_in_changes_between_members_as_percent_of_their_mean_size": 42.1}, "HSE06-D3 against CCSD(T)-corrected": {"on_each_member's_sign": {"agree": 2, "disagree": 0}, "on_each_pair's_order": {"agree": 1, "disagree": 0}, "mean_difference": -0.12, "mean_absolute_difference_as_percent_of_the_mean_size": 40.7, "mean_absolute_difference_in_changes_between_members_as_percent_of_their_mean_size": 52.6}, "ωB97M-V against CCSD(T)-corrected": {"on_each_member's_sign": {"agree": 2, "disagree": 0}, "on_each_pair's_order": {"agree": 1, "disagree": 0}, "mean_difference": -0.1, "mean_absolute_difference_as_percent_of_the_mean_size": 33.9, "mean_absolute_difference_in_changes_between_members_as_percent_of_their_mean_size": 52.6}}}]}